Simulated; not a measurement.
{"title": "Cl dissolved in TiC, between its sites and at its vacancies", "series": ["Cl in conducting carbides, at vacancies", "Cl in conducting carbides, between the sites", "Light impurities in TiC, at C vacancies", "Light impurities in TiC, at Ti vacancies", "Light impurities in TiC, between the sites"], "method": "Plane-wave PAW DFT in VASP 6.6.1, in a neutral periodic cell of the ideal crystal, of fixed size, with no spin–orbit coupling. The supercells have no spin, though PBEsol tested the guest's main structures for a moment. The learned potentials PET-OMat-S 1.0 and PET-MAD-S 1.6 proposed structures and shaped the optimiser's steps, and give none of the values. r²SCAN relaxed them with quicker settings: a coarse 2×2×2 k-mesh, a smearing of 0.2 eV, a cutoff of 400 eV, and softer PAW datasets, some with fewer semicore shells. Those also gave the guest's force constants, by central differences with the host held still. Its final energies are single points at 500 eV, with the recommended or harder datasets, on a 5×5×5 mesh in the coarse mesh's density (Harris's energy), extrapolated from a smearing of 0.1 eV to none. For those each structure was given any symmetry that it had within 0.1 Å, and stretched to those datasets' lattice, which was relaxed at 800 eV. r²SCAN+rVV10, PBEsol and RPBE gave single points at those structures on the coarse mesh, stretched to each one's own lattice (for r²SCAN+rVV10 only to first order, by the pressure), and take r²SCAN's correction for the mesh and its force constants. Each relaxed its own gases and elements.", "search": "Each potential relaxed the guest from starts all over the crystal and within 2.8 Å of each vacancy, and shook the lowest forms. Forms with a neighbour of another element in the vacancy, and the guest at that neighbour's site, were also sought. r²SCAN screened the unlike low ones by single points, and relaxed the likeliest. A lower form can be missed, and the guest meets no other defect or guest. Twenty random cases were searched again, harder and from another seed but with the same potentials. They gave no lower interstitial, and one trap that was 0.04 eV lower. ", "definitions": "A solution energy is that of putting one guest atom in the crystal, in the lowest form found, and is positive where that costs energy. It's static unless it has the zero-point energies, of the guest and the gas alone. At a vacancy the guest may take the empty site or lie beside it, and the removed atom joins its own pure element (diamond; hexagonal close-packed Ti), so those energies are lower in a crystal that is poor in that element, and the sites are not for one equilibrium. A binding energy is that gained when an interstitial guest meets a vacancy that is already there. A solubility is the guests per host atom in equilibrium with 1 bar of each named gas, for an ideal gas and guests that don't meet. Above about −2 it only says how far the guest's activity must fall for the solution to be dilute, and any compound that the guest forms with the host would cap it. Values at a temperature count the guest's own harmonic vibrations and its equivalent places, but not the host's vibrations, expansion, melting or changes of phase, which can be worth a decade or two. A relaxation volume is the defect's swelling of the crystal at a fixed shape: the rise in the cell's pressure times its volume, over the bulk modulus for an even scaling of the perfect crystal. A free crystal's can differ much where the crystal is anisotropic or its atoms shift under pressure, and a small one even in sign. The strain energy is roughly what the even swelling would release, and hasn't been taken off.", "known_errors": "We found no sound measurement for this sort of guest and host, so these values are unchecked. In tests, a still finer mesh moved solution and binding energies by up to 0.07 eV (6%) in eight cases, harder datasets at 600 eV by up to 0.04 eV (1%) in six, and a self-consistent density moved five solution energies by up to 0.03 eV (1%). Seventeen metals' vacancies were within 3% of a second program's. The fine mesh's own correction can be 0.6 eV (20 to 60%), so the other methods, which borrow it, aren't wholly independent. The cell's size wasn't tested. Relaxation volumes come from the coarse mesh, and were up to 12% off for five interstitials, and probably about 20% for copper's vacancy, though one doubtful test gave 50%.", "doubts": ["Some of these results are doubtful; see the notes after them."], "host": {"name": "TiC", "structure": "rock salt", "space_group": "Fm-3m (225)", "r²SCAN lattice constants, Å": [4.333, 4.333, 4.333], "r²SCAN bulk modulus, under a uniform stretch with no relaxation, GPa": 262, "supercell": "128 sites, about 12 Å or more from their images", "formation energy, eV per atom": {"r²SCAN": -1.03, "r²SCAN+rVV10": -1.05, "PBEsol": -0.92, "RPBE": -0.87}, "r²SCAN mean Bader charges, e": {"Ti": 1.76, "C": -1.76}}, "forms": {"as an interstitial": {"solution energy, eV": {"from Cl₂ gas": {"static": {"r²SCAN": 3.69, "r²SCAN+rVV10": 3.59, "PBEsol": 3.32, "RPBE": 3.89}, "with zero-point energies": {"r²SCAN": 3.74, "r²SCAN+rVV10": 3.64, "PBEsol": 3.37, "RPBE": 3.94}}, "from HCl, leaving H₂": {"static": {"r²SCAN": 4.67, "r²SCAN+rVV10": 4.56, "PBEsol": 4.26, "RPBE": 4.8}, "with zero-point energies": {"r²SCAN": 4.69, "r²SCAN+rVV10": 4.57, "PBEsol": 4.28, "RPBE": 4.82}}}, "agreement": "r²SCAN, r²SCAN+rVV10, PBEsol and RPBE put the static solution energy from Cl₂ gas from 3.32 to 3.89 eV, a spread of 15% of r²SCAN's value.", "log₁₀ of the solubility in this form": {"under Cl₂": {"100 °C": {"r²SCAN": -54.1, "r²SCAN+rVV10": -52.8, "PBEsol": -49.3, "RPBE": -56.8}, "400 °C": {"r²SCAN": -31.6, "r²SCAN+rVV10": -30.9, "PBEsol": -29.0, "RPBE": -33.1}, "800 °C": {"r²SCAN": -21.1, "r²SCAN+rVV10": -20.6, "PBEsol": -19.6, "RPBE": -22.1}}, "under HCl and H₂": {"100 °C": {"r²SCAN": -67.4, "r²SCAN+rVV10": -66.0, "PBEsol": -62.1, "RPBE": -69.3}, "400 °C": {"r²SCAN": -39.2, "r²SCAN+rVV10": -38.4, "PBEsol": -36.3, "RPBE": -40.2}, "800 °C": {"r²SCAN": -26.0, "r²SCAN+rVV10": -25.5, "PBEsol": -24.3, "RPBE": -26.6}}}, "r²SCAN's lowest form": {"form": "The guest is on a site of C, 0.04 Å from its centre. An atom of C (3.5 Å from the guest) lies off the sites, or shares one.", "guest's nearest atoms' distances, Å": {"Ti": [2.36, 2.36, 2.37, 2.37, 2.38, 2.39], "C": [3.03, 3.03, 3.05, 3.05]}, "guest's Bader charge, e": -0.87, "guest's Bader volume, Å³": 15.3, "quanta of the guest's vibrations, meV": [42, 45, 46], "relaxation volume, Å³": 16.9, "strain energy of the fixed cell, eV": 0.18, "atoms around the guest (x y z from it, Å)": "Ti -0.08 0.02 -2.36; Ti -0.08 2.36 -0.02; Ti -0.04 -2.37 0.00; Ti -0.04 0.00 2.37; Ti -2.38 -0.01 0.01; Ti 2.38 -0.15 0.15; C 2.21 0.18 -2.06; C 2.21 2.06 -0.18; C -0.02 -2.16 -2.16; C -0.02 2.16 2.16; C 2.14 -2.21 0.03; C 2.14 -0.03 2.21; C -0.04 -2.17 2.17; C -2.20 -0.01 -2.16; C -2.20 2.16 0.01; C -2.20 -2.18 0.01; C -2.20 -0.01 2.18; C -0.13 2.19 -2.19; C 2.95 1.31 -1.31"}, "other low forms": [{"static energy over that form, eV": {"r²SCAN": 0.02, "r²SCAN+rVV10": 0.04, "PBEsol": 0.22, "RPBE": 0.04}, "in r²SCAN": {"form": "The guest is on a site of C, 0.05 Å from its centre. An atom of C (2.9 Å from the guest) lies off the sites, or shares one.", "guest's nearest atoms' distances, Å": {"Ti": [2.37, 2.37, 2.38, 2.38, 2.39, 2.4], "C": [2.88, 2.92, 2.92, 3.06, 3.06]}, "guest's Bader charge, e": -0.85, "guest's Bader volume, Å³": 15.3, "quanta of the guest's vibrations, meV": [42, 44, 45], "relaxation volume, Å³": 19.0, "strain energy of the fixed cell, eV": 0.23, "atoms around the guest (x y z from it, Å)": "Ti 0.01 -2.37 0.12; Ti 2.37 -0.01 0.12; Ti -2.38 0.01 0.06; Ti -0.01 2.38 0.06; Ti -0.31 0.31 -2.35; Ti -0.02 0.02 2.40; C 1.06 -1.06 -2.45; C 0.11 -2.02 -2.11; C 2.02 -0.11 -2.11; C 2.15 2.17 0.04; C -2.17 -2.15 0.04; C 2.16 0.01 2.21; C -0.01 -2.16 2.21; C -2.19 2.19 0.06; C -2.27 0.04 -2.12; C -0.04 2.27 -2.12; C -0.01 2.18 2.22; C -2.18 0.01 2.22; C 2.20 -2.20 0.09"}}]}, "at the C vacancy": {"lone vacancy's formation energy, eV": {"r²SCAN": 0.85, "r²SCAN+rVV10": 0.93, "PBEsol": 0.69, "RPBE": 0.52}, "solution energy, with the making of the vacancy, eV": {"from Cl₂ gas": {"static": {"r²SCAN": 0.37, "r²SCAN+rVV10": 0.22, "PBEsol": 0.35, "RPBE": 0.91}, "with zero-point energies": {"r²SCAN": 0.42, "r²SCAN+rVV10": 0.27, "PBEsol": 0.4, "RPBE": 0.96}}, "from HCl, leaving H₂": {"static": {"r²SCAN": 1.34, "r²SCAN+rVV10": 1.19, "PBEsol": 1.28, "RPBE": 1.82}, "with zero-point energies": {"r²SCAN": 1.36, "r²SCAN+rVV10": 1.21, "PBEsol": 1.3, "RPBE": 1.84}}}, "binding energy, eV": {"static": {"r²SCAN": 4.18, "r²SCAN+rVV10": 4.3, "PBEsol": 3.66, "RPBE": 3.5}, "with zero-point energies": {"r²SCAN": 4.18, "r²SCAN+rVV10": 4.3, "PBEsol": 3.66, "RPBE": 3.5}}, "agreement": "r²SCAN, r²SCAN+rVV10, PBEsol and RPBE put the static binding energy from 3.50 to 4.30 eV, a spread of 19% of r²SCAN's value.", "log₁₀ of the vacancies per host atom that would trap half of the guests": {"100 °C": {"r²SCAN": -55.1, "r²SCAN+rVV10": -56.8, "PBEsol": -48.4, "RPBE": -46.1}, "400 °C": {"r²SCAN": -29.9, "r²SCAN+rVV10": -30.9, "PBEsol": -26.3, "RPBE": -24.9}, "800 °C": {"r²SCAN": -18.2, "r²SCAN+rVV10": -18.9, "PBEsol": -16.1, "RPBE": -15.1}}, "in r²SCAN": {"form": "The guest is on a site of C, 0.0 Å from its centre.", "guest's nearest atoms' distances, Å": {"Ti": [2.36, 2.36, 2.36, 2.36, 2.36, 2.36], "C": [3.07, 3.07, 3.07, 3.07, 3.07, 3.07, 3.07, 3.07, 3.07, 3.07, 3.07, 3.07]}, "guest's Bader charge, e": -0.87, "guest's Bader volume, Å³": 15.2, "quanta of the guest's vibrations, meV": [45, 45, 45], "relaxation volume, Å³": 9.6, "strain energy of the fixed cell, eV": 0.06, "atoms around the guest (x y z from it, Å)": "Ti -2.36 0.00 0.00; Ti 0.00 -2.36 0.00; Ti 0.00 0.00 2.36; Ti 0.00 0.00 -2.36; Ti 0.00 2.36 0.00; Ti 2.36 0.00 0.00; C 0.00 2.17 2.17; C 0.00 -2.17 -2.17; C 2.17 0.00 2.17; C 2.17 -2.17 0.00; C -2.17 0.00 -2.17; C -2.17 2.17 0.00; C 2.17 2.17 0.00; C 2.17 0.00 -2.17; C 0.00 2.17 -2.17; C -2.17 -2.17 0.00; C -2.17 0.00 2.17; C 0.00 -2.17 2.17"}}, "at the Ti vacancy": {"lone vacancy's formation energy, eV": {"r²SCAN": 6.5, "r²SCAN+rVV10": 6.71, "PBEsol": 5.8, "RPBE": 5.32}, "solution energy, with the making of the vacancy, eV": {"from Cl₂ gas": {"static": {"r²SCAN": 5.96, "r²SCAN+rVV10": 5.92, "PBEsol": 5.26, "RPBE": 5.58}, "with zero-point energies": {"r²SCAN": 6.02, "r²SCAN+rVV10": 5.97, "PBEsol": 5.31, "RPBE": 5.63}}, "from HCl, leaving H₂": {"static": {"r²SCAN": 6.94, "r²SCAN+rVV10": 6.89, "PBEsol": 6.19, "RPBE": 6.49}, "with zero-point energies": {"r²SCAN": 6.96, "r²SCAN+rVV10": 6.91, "PBEsol": 6.21, "RPBE": 6.51}}}, "binding energy, eV": {"static": {"r²SCAN": 4.23, "r²SCAN+rVV10": 4.38, "PBEsol": 3.86, "RPBE": 3.63}, "with zero-point energies": {"r²SCAN": 4.23, "r²SCAN+rVV10": 4.37, "PBEsol": 3.86, "RPBE": 3.63}}, "agreement": "r²SCAN, r²SCAN+rVV10, PBEsol and RPBE put the static binding energy from 3.63 to 4.38 eV, a spread of 18% of r²SCAN's value.", "log₁₀ of the vacancies per host atom that would trap half of the guests": {"100 °C": {"r²SCAN": -56.1, "r²SCAN+rVV10": -58.2, "PBEsol": -51.3, "RPBE": -48.1}, "400 °C": {"r²SCAN": -30.6, "r²SCAN+rVV10": -31.8, "PBEsol": -28.1, "RPBE": -26.2}, "800 °C": {"r²SCAN": -18.8, "r²SCAN+rVV10": -19.5, "PBEsol": -17.3, "RPBE": -16.0}}, "the lone vacancy, in r²SCAN": "Its lowest form found isn't the plain one. Sites with no atom of their own within 0.7 Å: Ti (0.0 Å from the emptied site), C (2.2 Å from the emptied site), C (2.2 Å from the emptied site). An atom of C (0.8 Å from the emptied site) lies off the sites, or shares one. An atom of C (0.8 Å from the emptied site) lies off the sites, or shares one.", "in r²SCAN": {"form": "The guest is on a site of C, 0.0 Å from its centre. Sites with no atom of their own within 0.7 Å: Ti (2.2 Å from the guest), C (4.3 Å from the guest). An atom of C (2.6 Å from the guest) lies off the sites, or shares one. An atom of C (2.6 Å from the guest) lies off the sites, or shares one.", "guest's nearest atoms' distances, Å": {"Ti": [2.34, 2.34, 2.34, 2.34, 2.34], "C": [2.59, 2.59, 2.94, 2.94, 2.94, 2.94]}, "guest's Bader charge, e": -0.79, "guest's Bader volume, Å³": 14.9, "quanta of the guest's vibrations, meV": [43, 48, 48], "relaxation volume, Å³": 6.7, "strain energy of the fixed cell, eV": 0.03, "atoms around the guest (x y z from it, Å)": "Ti 0.01 2.34 0.04; Ti 2.34 0.01 0.04; Ti -2.34 -0.01 0.04; Ti -0.01 -2.34 0.04; Ti 0.00 0.00 2.34; C -0.53 -0.53 -2.47; C 0.53 0.53 -2.47; C 1.94 0.05 -2.21; C 0.05 1.94 -2.21; C -0.05 -1.94 -2.21; C -1.94 -0.05 -2.21; C 2.16 -2.16 0.00; C -2.16 2.16 0.00; C 2.17 2.17 0.01; C -2.17 -2.17 0.01; C -2.18 0.00 2.17; C 0.00 -2.18 2.17; C 0.00 2.18 2.17; C 2.18 0.00 2.17"}}}, "notes_on_the_results": {"doubts": ["In the lowest interstitial at least one of the host's atoms has left its own site, which may take a high barrier. The values assume that such an atom stays near, though it may go off altogether and leave the guest with a vacancy."]}, "run_times": ["a perfect crystal, relaxed in r²SCAN in VASP, 4 runs (2 atoms): 58 to 251 s each on 32 vCPUs (AMD EPYC).", "a perfect crystal, relaxed in PBEsol in VASP, 3 runs (2 atoms): 49 to 151 s each on 32 vCPUs (AMD EPYC, Intel Xeon).", "a perfect crystal, relaxed in RPBE in VASP, 3 runs (2 atoms): 35 to 138 s each on 32 vCPUs (AMD EPYC, Intel Xeon).", "a perfect crystal, relaxed in r²SCAN+rVV10 in VASP, 3 runs (2 atoms): 68 to 262 s each on 32 vCPUs (AMD EPYC, Intel Xeon).", "a reference gas, relaxed in r²SCAN in VASP, with its vibrations, 3 runs (2 atoms): 197 to 272 s each on 16 vCPUs (AMD EPYC).", "a reference gas, relaxed in PBEsol in VASP, with its vibrations, 3 runs (2 atoms): 118 to 195 s each on 16 vCPUs (AMD EPYC).", "a reference gas, relaxed in RPBE in VASP, with its vibrations, 3 runs (2 atoms): 90 to 118 s each on 16 vCPUs (AMD EPYC).", "a reference gas, relaxed in r²SCAN+rVV10 in VASP, with its vibrations, 3 runs (2 atoms): 550 to 918 s each on 16 vCPUs (AMD EPYC).", "single points in r²SCAN and r²SCAN+rVV10 in VASP, with Bader charges by critic2, and r²SCAN's levels on the fine mesh, 9 runs (127 to 129 atoms): 2,050 to 11,555 s each on 32 vCPUs (AMD EPYC).", "a PBEsol single point in VASP, on the coarse mesh, 9 runs (127 to 129 atoms): 646 to 1,491 s each on 16 vCPUs (AMD EPYC, Intel Xeon).", "a RPBE single point in VASP, on the coarse mesh, 9 runs (127 to 129 atoms): 756 to 1,383 s each on 16 vCPUs (AMD EPYC, Intel Xeon).", "a search for forms and paths with the learned potential PET-OMat-S 1.0, which only proposes structures (129 atoms): 2,443 s on 8 vCPUs (AMD EPYC).", "a search for forms and paths with the learned potential PET-MAD-S 1.6, which only proposes structures (129 atoms): 7,417 s on 8 vCPUs (AMD EPYC).", "the choice of the next runs, with any further paths from the learned potential PET-OMat-S 1.0, 12 runs: 13 to 804 s each on 4 vCPUs (AMD EPYC, Intel Xeon).", "a r²SCAN single point in VASP, to screen a proposed structure, 100 runs (127 to 129 atoms): 460 to 1,795 s each on 16 vCPUs (AMD EPYC, Intel Xeon).", "a r²SCAN relaxation in VASP, with the guest's force constants, 6 runs (128 to 129 atoms): 2,128 to 4,290 s each on 32 vCPUs (AMD EPYC, Intel Xeon).", "a r²SCAN search for a saddle in VASP, with the guest's force constants and a descent to its ends, 4 runs (129 atoms): 4,205 to 18,208 s each on 32 vCPUs (AMD EPYC).", "a r²SCAN search for a saddle in VASP, from an elastic band, with the guest's force constants and a descent to its ends (129 atoms): 16,071 s on 32 vCPUs (AMD EPYC).", "PBEsol single points in VASP, with and without spin, 4 runs (128 to 129 atoms): 1,391 to 1,976 s each on 16 vCPUs (AMD EPYC, Intel Xeon).", "a search for single sites' forms with the learned potential PET-MAD-S 1.6, which only proposes structures, 2 runs (127 atoms): 496 to 520 s each on 4 vCPUs (AMD EPYC).", "a search for single sites' forms with the learned potential PET-OMat-S 1.0, which only proposes structures, 2 runs (127 atoms): 304 to 370 s each on 4 vCPUs (AMD EPYC).", "a r²SCAN relaxation in VASP, 2 runs (127 atoms): 1,000 to 1,546 s each on 32 vCPUs (AMD EPYC, Intel Xeon).", "a search for the guest's forms at a vacancy with the learned potential PET-OMat-S 1.0, which only proposes structures, 4 runs (128 atoms): 77 to 246 s each on 8 vCPUs (AMD EPYC, Intel Xeon).", "a search for the guest's forms at a vacancy with the learned potential PET-MAD-S 1.6, which only proposes structures, 2 runs (128 atoms): 201 to 356 s each on 8 vCPUs (AMD EPYC)."]}